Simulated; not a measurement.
{"property": "ideal tensile strength", "host": "Cu", "host_structure": "fcc", "load": "tension along [1 1 0]", "guest": "Be on 1 of 16 Cu sites", "cell": "Cu15Be", "series": ["The ideal strength of fcc Cu in tension along [1 1 0], with a guest on 1 of 16 Cu sites", "The ideal strength of fcc Cu in tension along [1 1 0], by its share of Be on Cu sites"], "definition": "The crystal is stretched along [1 1 0], which is z, with its atoms and the other five stresses relaxed. The x axis is along [0 0 1]. The guests form an ordered, neutral superlattice, whether or not so much would dissolve. Its planes of guests can set the peak, so a random solution's strength may be quite different. The ideal strength is the first peak of the true stress against the engineering strain, along a path that keeps the cell's periodicity and the symmetry that the load leaves. It is an upper bound for a crystal with no defects, and real ones usually fail far below it.", "method": "r²SCAN, PBEsol and RPBE each relaxed the crystal and followed its own path, in VASP 6.6.1 (a patched build), in a cell of 16 atoms with 729 k-points and Methfessel–Paxton smearing of 0.5 eV. All values are from plane waves to 600 eV and the PAW datasets Cu_GW and Be. Stresses were corrected for the basis's Pulay stress. An optimiser of ours relaxed whatever the load's symmetry leaves free, until what was left should change the stress by about 1% or 0.02 GPa, though a point, even the peak, can be some 6% high where the crystal is about to give way. The highest point was then nudged, within that symmetry, and relaxed again more tightly. A fall of under 2% or 0.12 GPa isn't counted as a peak. The peak is the highest calculated point, so its strain can be off by half a step, and its stress can be about 2% low. The runs had no spin. With no load, the cell was also relaxed from a shake, which found nothing over 0.015 eV lower. The pure host's path, on its own usual k-mesh, was tested near its highest stress, and further back if it was unstable there. The test took the phonons by finite displacements (Phonopy), at the 32 wavevectors of a supercell of 32 atoms with 288 k-points, and long waves in every direction from the elastic constants under that stress. It misses instabilities at other wavevectors, and any that has healed by that strain. Wavevectors are in the conventional cell's reciprocal vectors. There is no spin–orbit coupling, zero-point motion or temperature.", "known_errors": "Values of this sort haven't been checked against measurements. In a sample of cases, a finer k-mesh with less smearing moved most peaks by under 1%, but several metals' by up to 7%. Where a curve pauses, the mesh can also decide whether that pause counts as the first peak, and so change the value severalfold. Single points in a second code, our DFT code, on the same structures gave most peak stresses within 2%, and all over 1 GPa within 6%. A metal's first slope is less certain than its peak. In tests of a metal with a guest, the finer mesh moved changes from the pure host of under 20% by up to 2 percentage points, so a smaller change means little.", "peak_stress_GPa": {"r2SCAN": 4.72, "PBEsol": 4.91, "RPBE": 3.84}, "agreement": "The methods span 1.07 GPa, or 24% of their mean size.", "strain_at_the_peak_percent": {"r2SCAN": 6.2, "PBEsol": 6.2, "RPBE": 6.2}, "how_the_path_ends": {"r2SCAN, PBEsol and RPBE": "The stress passes through a smooth peak."}, "earlier_instability": "Whether a distortion that the path forbids sets in earlier wasn't tested. In r²SCAN, in the pure host, no tested phonon or long wave is clearly unstable at a strain of 6.2%, where the stress is 98% of its highest.", "pure_host_peak_stress_on_the_same_k_points_GPa": {"r2SCAN": 5.43, "PBEsol": 5.67, "RPBE": 4.43}, "change_from_the_pure_host_percent": {"r2SCAN": -13.2, "PBEsol": -13.5, "RPBE": -13.4}, "agreement_on_the_change": "The methods agree on the sign. They span 0.3 percentage points, or 2% of their mean size.", "unstrained_crystal": {"space_group": "Im-3m (229)", "conventional_cell_to_which_the_indices_refer_as_a_mean_over_the_supercell": {"r2SCAN": {"a_ang": 3.554}, "PBEsol": {"a_ang": 3.545}, "RPBE": {"a_ang": 3.651}}, "volume_that_the_guest_adds_good_to_about_1_r2SCAN_ang3": -2.9, "structure_r2SCAN": {"cell_ang": [[3.554, 0.0, 5.027], [3.554, -5.027, 0.0], [3.554, 5.027, 0.0]], "atoms_ang": ["Cu 1.758 1.243 1.243", "Cu 3.554 2.513 2.513", "Cu 5.351 3.784 3.784", "Cu 1.758 -1.243 1.243", "Cu 3.554 0.000 2.541", "Cu 5.312 1.243 3.784", "Cu 3.554 2.541 0.000", "Cu 3.554 -2.513 2.513", "Cu 5.312 -1.243 3.784", "Cu 3.554 0.000 0.000", "Cu 5.351 1.243 1.243", "Cu 5.351 -3.784 3.784", "Cu 3.554 -2.541 0.000", "Cu 5.351 -1.243 1.243", "Cu 7.109 0.000 2.486", "Be 0.000 0.000 0.000"]}}, "path_r2SCAN": {"columns": ["strain_percent", "stress_GPa", "energy_meV_per_atom", "volume_change_percent", "strain_along_x_percent", "strain_along_y_percent", "the_Cu–Be_bond_that_stretches_most_ang"], "rows": ["0.0 | -0.01 | 0.0 | 0.0 | 0.0 | 0.0 | 2.486", "1.0 | 1.36 | 0.5 | 0.3 | -0.9 | 0.2 | 2.518", "2.5 | 2.99 | 2.8 | 0.7 | -2.3 | 0.5 | 2.569", "5.0 | 4.53 | 9.5 | 1.1 | -4.8 | 1.2 | 2.654", "6.2 | 4.72 | 13.4 | 1.2 | -6.3 | 1.7 | 2.697", "7.5 | 4.67 | 17.3 | 1.3 | -7.9 | 2.2 | 2.74", "10.0 | 3.11 | 23.9 | 0.9 | -12.1 | 4.3 | 2.83"]}, "path_PBEsol_strain_percent_and_stress_GPa": "0.0 0.0; 1.0 1.42; 2.5 2.96; 5.0 4.73; 6.2 4.91; 7.5 4.84; 10.0 3.54", "path_RPBE_strain_percent_and_stress_GPa": "0.0 0.03; 1.0 1.15; 2.5 2.41; 5.0 3.67; 6.2 3.84; 7.5 3.74; 10.0 2.64", "at_the_highest_stress_r2SCAN": {"space_group": "Fmmm (69)", "stresses_xx_yy_zz_yz_xz_xy_GPa_tension_positive": [0.02, 0.03, 4.72, 0.0, 0.0, 0.0], "bonds_in_the_cell_with_their_lengths_unstrained_and_here_ang": ["2 Cu–Be: 2.49 to 2.70", "4 Cu–Cu: 2.54 to 2.72", "4 Cu–Cu: 2.51 to 2.67", "4 Cu–Cu: 2.49 to 2.62", "2 Cu–Cu: 2.54 to 2.64", "2 Cu–Be: 2.49 to 2.57", "4 Cu–Cu: 2.54 to 2.60", "7 more sets", "8 Cu–Cu: 2.51 to 2.48", "8 Cu–Cu: 2.49 to 2.46", "8 Cu–Be: 2.49 to 2.43"], "structure": {"cell_ang": [[3.33, 0.0, 5.341], [3.33, -5.113, 0.0], [3.33, 5.113, 0.0]], "atoms_ang": ["Cu 1.621 1.259 1.309", "Cu 3.330 2.556 2.670", "Cu 5.039 3.854 4.032", "Cu 1.621 -1.259 1.309", "Cu 3.330 0.000 2.644", "Cu 4.951 1.259 4.032", "Cu 3.330 2.548 0.000", "Cu 3.330 -2.556 2.670", "Cu 4.951 -1.259 4.032", "Cu 3.330 0.000 0.000", "Cu 5.039 1.259 1.309", "Cu 5.039 -3.854 4.032", "Cu 3.330 -2.548 0.000", "Cu 5.039 -1.259 1.309", "Cu 6.660 0.000 2.697", "Be 0.000 0.000 0.000"]}}, "run_times": ["r²SCAN relaxation of the crystal, in VASP, 2 runs (1 atoms): 19 to 227 s each on 16 vCPUs (AMD EPYC).", "r²SCAN relaxations of the crystal with its guest, in VASP (16 atoms): 851 s on 32 vCPUs (AMD EPYC).", "r²SCAN relaxations along the path, in VASP, 4 runs (16 atoms): 1,473 to 1,980 s each on 32 vCPUs (AMD EPYC).", "r²SCAN relaxations along the path, in VASP, 3 runs (1 atoms): 494 to 1,448 s each on 16 vCPUs (AMD EPYC).", "r²SCAN phonons and stiffness of the unstrained crystal, in VASP (32 atoms): 7,975 s on 32 vCPUs (AMD EPYC).", "r²SCAN phonons and stiffness of the strained crystal, in VASP (32 atoms): 3,327 s on 32 vCPUs (AMD EPYC).", "PBEsol relaxation of the crystal, in VASP (16 atoms): 442 s on 32 vCPUs (AMD EPYC).", "PBEsol relaxations along the path, in VASP, 3 runs (16 atoms): 1,255 to 1,463 s each on 32 vCPUs (AMD EPYC, Intel Xeon).", "RPBE relaxation of the crystal, in VASP (16 atoms): 457 s on 32 vCPUs (AMD EPYC).", "RPBE relaxations along the path, in VASP, 3 runs (16 atoms): 1,386 to 2,165 s each on 32 vCPUs (AMD EPYC, Intel Xeon).", "PBEsol relaxation of the crystal, in VASP (1 atoms): 31 s on 16 vCPUs (AMD EPYC).", "PBEsol relaxations along the path, in VASP (1 atoms): 369 s on 16 vCPUs (AMD EPYC).", "RPBE relaxation of the crystal, in VASP (1 atoms): 19 s on 16 vCPUs (AMD EPYC).", "RPBE relaxations along the path, in VASP (1 atoms): 271 s on 16 vCPUs (AMD EPYC)."]}